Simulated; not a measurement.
{"formula": "Cs2Lu2Sb2S", "space_group": "I4/mmm", "property": "plasma frequency and Fermi velocity", "method": {"name": "r²SCAN+rVV10", "program": "The DFT code and BoltzTraP2 26.3.1", "known_error": "In our tests on 28 metals, its plasma frequencies missed the measured ones by 13% in the median and were mostly too high, most of all in the magnets Fe and FeSn, at 1.7 and 2.6 times the measured."}, "notes": ["BoltzTraP2 interpolated the bands from 212 irreducible k-points. The sums over the Fermi surface are at 300 K, without spin–orbit coupling. The plasma frequency is Drude's, unscreened. All electrons are taken to have one mean free path λ, which isn't calculated. Correlations that make electrons heavier are left out."], "caution": "Some of these results are doubtful; see the notes after them.", "values": {"plasma_frequency_eV": 1.1, "rms_fermi_velocity_1e5_m_per_s": 2.57, "resistivity_times_mean_free_path_1e-16_ohm_m2": 135, "lowest_plasma_frequency_eV": 0.54, "highest_plasma_frequency_eV": 1.29, "resistivity_times_mean_free_path_along_best_axis_1e-16_ohm_m2": 111, "resistivity_times_mean_free_path_along_worst_axis_1e-16_ohm_m2": 238}, "structure": {"cell": {"a": 5.107, "c": 19.19}, "sites": [["Cs", "4e", 0, 0, 0.1835], ["Lu", "4c", 0, 0.5, 0], ["Sb", "4e", 0, 0, 0.3984], ["S", "2a", 0, 0, 0]], "relaxed_in": "r²SCAN+rVV10", "starting_structure": "a guess, made by putting other elements into another crystal's structure, and relaxing or resizing it with learned potentials"}, "ground_state": {"method": "r²SCAN+rVV10", "program": "dft", "energy_above_hull_meV_per_atom": 9, "magnetic_order": "none"}, "notes_on_the_results": {"notes": ["The plasma frequency is 1.29 eV in the ab plane and 0.54 along c, with a root mean square of 1.10. On their own k-mesh, these sums have 0.25 states per eV and atom at the Fermi level.", "The resistivity times λ is 111 × 10⁻¹⁶ Ω m² in the ab plane and 238 along c, with a harmonic mean of 135.", "In this method it has few carriers, whose number rests on a slight overlap of the bands, so these figures are only rough."]}, "run_times": {"this_property": ["r²SCAN+rVV10 single point with band energies (7 atoms, 243 k-points, bands at 46 k-points): 34 s on 4 vCPUs (Intel Xeon).", "r²SCAN+rVV10 single point with band energies, 4 runs (7 atoms, 243 k-points): from 7 s (bands at 212 k-points) to 22 s (bands at 320 k-points) on 16 vCPUs, summing to 57 s.", "BoltzTraP2, band interpolation and Boltzmann transport, 3 runs (7 atoms, 4 bands): from 2 s (46 irreducible k-points) to 3 s (212 irreducible k-points) on 4 vCPUs (Intel Xeon), summing to 7 s.", "Together these used 18 vCPU-minutes."]}}